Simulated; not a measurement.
{"subject": "Segregation of Ni to the Σ3 (111)[1-10] symmetric tilt boundary of Al (fcc)", "series": ["Guests at the Σ3 (111)[1-10] symmetric tilt boundary of Al (fcc), in which the guest changes", "Ni at the grain boundaries of Al (fcc), in which the boundary changes", "Ni at the Σ3 (111)[1-10] symmetric tilt boundary of fcc metals, in which the host changes"], "method": "Plane-wave PAW r²SCAN, at a cutoff of 480 eV, with no spin–orbit coupling, zero-point energy or entropy. The periodic cell has 144 sites and one guest for every 0.83 nm² of the boundary, 9.8 Å from its images. Its size is fixed, and its second boundary, whose atoms are held, is 13.9 Å away. The learned potential PET-MAD proposed forms at the boundary from 15 starts. r²SCAN relaxed 5 of those forms, mostly the likeliest to be lowest. The perfect crystal, in a cell of 256 sites, was searched likewise. The starts had the guest both on sites and in holes, and an atom that it replaces goes to the perfect crystal. A guest beside a vacancy wasn't tried, and a large one may lie lower there. Relaxations ran to 0.015 eV/Å, looser than the program's default, on 6 k-points with a Gaussian smearing of 0.25 eV. Each energy is a single point on 24 k-points, at a smearing of 0.15 eV, with a search for lower electronic states, extrapolated to no smearing. In those the program solves a few k-points and interpolates to the rest, which isn't its default, and the search's trials take a coarser mesh. The other cells' meshes are about as dense. The other methods are such single points on r²SCAN's lowest structures, scaled to their own volume of Al: PBEsol (360 eV, lengths × 1.0048) and RPBE (360 eV, lengths × 1.0177). Neighbours are an element's atoms up to 1.25 times as far as its nearest. A Bader charge is left out where the program warned that the basins are ill-defined. A segregation energy is a form's energy less that of the guest's lowest form in the perfect crystal, so a negative one means that the boundary binds it. Whether the guest would dissolve or precipitate isn't tested.", "known_errors": "In our tests on 14 cases in metals, twice the area moved the lowest segregation energy by 0.04 eV on average (6% of the mean size, and at most 0.20 eV), and the change in the work of separation by 0.05 eV on average (5% of the mean size, and at most 0.39 eV). Harder searches on other potentials found a form over 0.05 eV lower, in the bulk or at the boundary, in none of 40 random cases, and on the faces in 1 of 40.", "lab_check": "This sort missed its lab check, of segregation energies in metals. Differences between guests' enthalpies in one metal were off by 0.43 eV, or 139% of their measured size. The median of three of our higher-energy boundaries stood for a polycrystal. Ours is the lowest site's energy at 0 K, while a measurement is made hot, and averages over many sites.", "clean_boundary": {"method": "r²SCAN", "crystal": "fcc", "sigma": 3, "disorientation_deg": 60.0, "energy_J_m2": 0.067, "excess_volume_A": 0.03, "work_of_separation_J_m2": 1.82, "roomiest_hole_radius_A": 2.0, "roomiest_hole_radius_in_the_bulk_A": 2.0, "repeat_in_coincidence_cells": 1, "found_by": "A search of 4,520 trials on interatomic potentials, ranked by the learned PET-MAD, varied the grains' slide, the boundary's number of atoms and its repeat, at the crystal's composition. r²SCAN relaxed the lowest candidates, and this is the lowest of those that ended soundly, or the simplest that ties with it."}, "doubts": ["Some of these results are doubtful; see the notes after them."], "in_the_perfect_crystal": [{"form": "in place of Al", "r²SCAN": {"site_without_the_guest": {"neighbours": "12 Al at a mean 2.82 Å", "Voronoi_volume_A3": 15.9}, "guest_to_neighbours_A": {"Al": [2.74, 2.74, 2.74, 2.74, 2.75, 2.75, 2.75, 2.75, 2.75, 2.76, 2.76, 2.76]}, "guest_Voronoi_volume_A3": 14.7, "largest_move_of_the_host_A": 0.08, "guest_Bader_charge_e": -1.09}}, {"form": "interstitial", "r²SCAN": {"nearest_site_of_the_clean_cell_A": 1.98, "guest_to_neighbours_A": {"Al": [2.25, 2.25, 2.26, 2.26, 2.26, 2.26]}, "guest_Voronoi_volume_A3": 11.4, "largest_move_of_the_host_A": 0.27, "guest_Bader_charge_e": -3.63, "above_the_lowest_eV": 1.17}}], "at_the_boundary": [{"form": "in place of Al, on the plane", "such_places_per_nm2": 14.47, "r²SCAN": {"site_without_the_guest": {"neighbours": "12 Al at a mean 2.83 Å", "Voronoi_volume_A3": 16.1}, "guest_to_neighbours_A": {"Al": [2.74, 2.74, 2.74, 2.75, 2.75, 2.75, 2.76, 2.76, 2.76, 2.76, 2.76, 2.76]}, "guest_Voronoi_volume_A3": 14.8, "largest_move_of_the_host_A": 0.1, "guest_Bader_charge_e": -1.13, "segregation_energy_eV": 0.0}}, {"form": "in place of Al, 2.3 Å from the plane", "such_places_per_nm2": 28.94, "r²SCAN": {"site_without_the_guest": {"neighbours": "12 Al at a mean 2.82 Å", "Voronoi_volume_A3": 16.0}, "guest_to_neighbours_A": {"Al": [2.67, 2.67, 2.67, 2.75, 2.75, 2.75, 2.75, 2.75, 2.75, 2.84, 2.84, 2.84]}, "guest_Voronoi_volume_A3": 14.7, "largest_move_of_the_host_A": 0.09, "guest_Bader_charge_e": -1.12, "segregation_energy_eV": 0.08}}, {"form": "interstitial, 1.6 Å from the plane", "such_places_per_nm2": 28.94, "r²SCAN": {"nearest_site_of_the_clean_cell_A": 1.72, "guest_to_neighbours_A": {"Al": [2.2, 2.2, 2.26, 2.31, 2.37, 2.37]}, "guest_Voronoi_volume_A3": 11.5, "largest_move_of_the_host_A": 0.49, "segregation_energy_eV": 1.11}}, {"form": "interstitial, 1.2 Å from the plane", "such_places_per_nm2": 86.83, "r²SCAN": {"nearest_site_of_the_clean_cell_A": 1.62, "guest_to_neighbours_A": {"Al": [2.2, 2.23, 2.28, 2.29, 2.37, 2.43]}, "guest_Voronoi_volume_A3": 11.5, "largest_move_of_the_host_A": 0.59, "segregation_energy_eV": 1.11}}, {"form": "interstitial, 3.4 Å from the plane", "such_places_per_nm2": 86.83, "r²SCAN": {"nearest_site_of_the_clean_cell_A": 1.65, "guest_to_neighbours_A": {"Al": [2.22, 2.22, 2.28, 2.28, 2.37, 2.39]}, "guest_Voronoi_volume_A3": 11.5, "largest_move_of_the_host_A": 0.58, "segregation_energy_eV": 1.12}}], "lowest_form": {"segregation_energy_eV": {"r²SCAN": 0.0, "PBEsol": -0.01, "RPBE": 0.0}, "agreement": "In r²SCAN, PBEsol and RPBE the value is within 0.05 eV of zero."}, "cohesion": {"method": "The cell is parted at the weakest cut that was found for the clean boundary (others may be as weak) by 13 Å of vacuum, with a dipole correction, and relaxed. The change in the work of separation is the guest's energy on the faces less that in its lowest form at the boundary (Rice and Wang's measure), so a positive one strengthens it and a negative one embrittles it. This is ideal brittle parting, with no plasticity, and it matters only as far as the guest gathers there. r²SCAN relaxed 3 of the potential's forms on the faces.", "lab_check": "This sort passed its lab check, of the sign of a guest's effect on cohesion in metals. Most of those measurements are loose, and the size of the change is unchecked.", "with_the_guest_in_its_lowest_form_on_or_just_under_either_face": {"form": "in place of Al, 2.6 Å beneath the outermost plane of a face", "r²SCAN": {"site_without_the_guest": {"neighbours": "12 Al at a mean 2.84 Å", "Voronoi_volume_A3": 16.1}, "guest_off_that_site_A": 0.32, "guest_to_neighbours_A": {"Al": [2.64, 2.64, 2.64, 2.74, 2.74, 2.75, 2.75, 2.76, 2.76, 2.87, 2.87, 2.88]}, "guest_Voronoi_volume_A3": 14.7, "largest_move_of_the_host_A": 0.26, "guest_Bader_charge_e": -1.21, "change_in_work_function_eV": 0.0, "segregation_energy_eV": 0.06}, "change_in_work_of_separation_eV_per_guest": {"r²SCAN": 0.06, "PBEsol": 0.04, "RPBE": 0.02}, "at_this_coverage": {"r²SCAN": {"J_m2": 0.01, "percent_of_the_clean_work": 0.6}}, "agreement": "In r²SCAN it raises the work of separation of the boundary. In PBEsol and RPBE the value is within 0.05 eV of zero. They span 0.04 eV, or 67% of the largest."}, "with_the_guest_left_where_that_cut_finds_it": {"form": "in place of Al, 0.6 Å beneath the outermost plane of a face, though open to the vacuum", "r²SCAN": {"site_without_the_guest": {"neighbours": "9 Al at a mean 2.83 Å"}, "guest_off_that_site_A": 0.63, "guest_to_neighbours_A": {"Al": [2.48, 2.49, 2.49, 2.74, 2.74, 2.75, 2.76, 2.77, 2.78]}, "largest_move_of_the_host_A": 0.25, "guest_Bader_charge_e": -1.68, "change_in_work_function_eV": 0.03, "segregation_energy_eV": 0.29}, "change_in_work_of_separation_eV_per_guest": {"r²SCAN": 0.29, "PBEsol": 0.26, "RPBE": 0.22}, "at_this_coverage": {"r²SCAN": {"J_m2": 0.06, "percent_of_the_clean_work": 3.1}}, "agreement": "The methods agree on the sign. In r²SCAN, PBEsol and RPBE it raises the work of this parting, which isn't the easiest. They span 0.07 eV, or 24% of the largest."}}, "structure": {"about": "The lowest form at the boundary, relaxed in r²SCAN, in Å, from the guest outwards. The boundary is normal to z.", "cell": [[8.474, 4.892, 0.0], [-8.474, 4.892, 0.0], [0.0, 0.0, 27.727]], "atoms": "Ni 0.00 0.00 0.00; Al -1.37 0.79 -2.23; Al 0.00 -1.59 -2.23; Al 1.38 0.80 -2.23; Al -2.75 -0.01 0.01; Al -1.38 -2.38 0.01; Al -1.36 2.39 0.01; Al 1.40 -2.38 0.01; Al -1.37 0.80 2.26; Al 0.01 -1.59 2.26; Al 1.38 2.40 0.01; Al 1.38 0.80 2.26; Al 2.76 -0.01 0.01; Al -2.84 -1.64 -2.30; Al 0.00 3.28 -2.30; Al 2.85 -1.64 -2.30; Al -2.84 -1.64 2.33; Al 0.01 3.28 2.33; Al 2.85 -1.64 2.32; Al 0.00 1.62 -4.57; Al 1.41 -0.81 -4.57; Al -1.41 -0.81 -4.57; Al -4.21 0.81 -2.29; Al -1.41 -4.05 -2.29; Al -2.80 3.25 -2.29; Al 1.42 -4.05 -2.29; Al 2.81 3.25 -2.29; Al 4.22 0.81 -2.29; Al -4.21 0.81 2.31; Al -1.41 -4.05 2.31; Al -2.80 3.25 2.31; Al 0.01 1.62 4.59; Al -1.40 -0.81 4.60; Al 1.41 -0.81 4.59; Al 1.42 -4.05 2.31; Al 2.81 3.25 2.31; Al 4.22 0.81 2.31; Al -4.22 2.45 0.01; Al 0.01 -4.88 0.01; Al -4.23 -2.45 0.01; Al 2.82 1.63 -4.59; Al -2.82 1.63 -4.59; Al 0.00 -3.26 -4.59; Al -2.81 1.63 4.61; Al 0.00 -3.25 4.61; Al -5.64 0.00 0.01; Al 2.82 1.63 4.61; Al 5.66 0.00 0.01; Al -4.24 -0.82 -4.59; Al 4.24 -0.81 -4.60; Al -4.23 -0.81 4.62; Al -2.82 -3.26 4.62; Al -1.41 4.08 4.62; Al 4.24 -0.81 4.62; Al 0.00 0.00 -6.90; Al 0.00 0.00 6.92; Al 1.41 2.44 -6.90; Al -1.41 2.44 -6.90; Al 2.82 0.00 -6.90; Al 1.41 -2.44 -6.90; Al -2.82 0.00 -6.90; Al -1.41 -2.44 -6.90; Al -5.65 1.63 -4.59; Al 5.65 1.63 -4.60; Al -5.64 1.63 4.62; Al -1.41 2.44 6.92; Al 1.41 2.44 6.92; Al 2.82 0.00 6.92; Al 1.41 -2.44 6.92; Al -2.82 0.00 6.92; Al -1.41 -2.44 6.92; Al -4.24 2.44 -6.90; Al 4.24 2.44 -6.90; Al 0.00 -4.89 -6.90; Al -7.06 -0.82 -4.60; Al 7.06 -0.82 -4.59; Al -7.06 -0.81 4.62; Al -4.24 2.44 6.92; Al 4.24 2.44 6.92; Al -5.65 0.00 -6.91; Al 5.65 0.00 -6.91; Al -5.65 0.00 6.93; Al 5.65 0.00 6.93; Al 1.41 0.81 -9.22; Al -1.41 0.81 -9.22; Al 0.00 -1.63 -9.22; Al -1.41 0.81 9.24; Al 1.41 0.81 9.24; Al 0.00 -1.63 9.24; Al 0.00 3.26 -9.22; Al 2.82 -1.63 -9.22; Al -2.82 -1.63 -9.22; Al 0.00 3.26 9.24; Al 2.82 -1.63 9.24; Al -2.83 -1.63 9.24; Al 2.83 3.26 -9.22; Al -2.82 3.26 -9.22; Al 4.24 0.81 -9.22; Al -4.24 0.81 -9.22; Al 2.82 3.26 9.24; Al 4.23 0.81 9.24; Al -2.83 3.26 9.24; Al 1.41 -4.08 9.24; Al -4.24 0.81 9.24; Al -8.47 0.00 6.92; Al 0.00 1.63 -11.53; Al 1.41 -0.82 -11.53; Al -1.42 -0.82 -11.53; Al 7.06 0.81 -9.22; Al -7.06 0.81 -9.22; Al 7.06 0.81 9.24; Al -0.01 1.63 11.54; Al 1.41 -0.82 11.54; Al -1.42 -0.82 11.54; Al 2.82 1.63 -11.53; Al -2.83 1.63 -11.53; Al -0.01 -3.26 -11.53; Al 2.82 1.63 11.54; Al -2.83 1.63 11.54; Al -0.01 -3.27 11.54; Al 1.41 4.07 -11.53; Al 4.23 -0.82 -11.53; Al -1.42 4.07 -11.53; Al -4.24 -0.82 -11.53; Al 1.41 4.07 11.54; Al 4.23 -0.82 11.54; Al -1.42 4.07 11.54; Al -4.24 -0.82 11.54; Al 5.64 1.63 -11.53; Al -5.66 1.63 -11.53; Al 5.64 1.63 11.54; Al -5.65 1.63 11.54; Al -0.01 -0.01 -13.86; Al 1.40 2.44 -13.86; Al 2.82 -0.01 -13.86; Al -1.42 2.44 -13.86; Al 1.40 -2.45 -13.86; Al -2.83 -0.01 -13.86; Al -1.42 -2.45 -13.86; Al 4.23 2.44 -13.86; Al -0.01 4.89 -13.86; Al -4.24 2.44 -13.86; Al 5.64 -0.01 -13.86; Al -5.66 -0.01 -13.86"}, "notes_on_the_results": {"doubts": ["In our tests transition metals in aluminium still felt their images in cells of this size, so the values may be off by about 0.1 eV, which can be all of a weak binding."]}, "run_times": ["relaxations with the learned potential PET-MAD, which propose the guest's sites, 3 runs (144 to 256 atoms): 86 to 206 s each on 16 vCPUs (AMD EPYC, Intel Xeon).", "r²SCAN relaxation, 18 runs (144 to 257 atoms): 68 to 669 s each on 8 vCPUs (AMD EPYC, AMD EPYC 9755, Intel Xeon, Intel Xeon 6975P-C, Intel Xeon Platinum 8259CL).", "r²SCAN single point, with a search for lower electronic states, in the DFT code (256 atoms): 218 s on 32 vCPUs (AMD EPYC).", "r²SCAN single point, with a search for lower electronic states, in the DFT code, 10 runs (144 to 257 atoms): 20 to 32 s each on one H100.", "PBEsol stresses of the perfect crystal, for its lattice, in the DFT code (1 atoms): 4 s on 16 vCPUs (AMD EPYC).", "PBEsol single point, with a search for lower electronic states, in the DFT code, 4 runs (144 to 256 atoms): 14 to 23 s each on one H100.", "RPBE stresses of the perfect crystal, for its lattice, in the DFT code (1 atoms): 4 s on 16 vCPUs (AMD EPYC).", "RPBE single point, with a search for lower electronic states, in the DFT code, 6 runs (144 to 256 atoms): 17 to 20 s each on one H100.", "r²SCAN single point, with a search for lower electronic states, in the DFT code (144 atoms): 237 s on 16 vCPUs (AMD EPYC 9755).", "PBEsol single point, with a search for lower electronic states, in the DFT code, 3 runs (144 atoms): 164 to 211 s each on 16 vCPUs (Intel Xeon 6975P-C).", "RPBE single point, with a search for lower electronic states, in the DFT code (144 atoms): 259 s on 16 vCPUs (Intel Xeon)."]}